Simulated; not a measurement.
{"formula": "Ag2P2O7", "space_group": "C2/c", "property": "Bader charges", "method": {"name": "r²SCAN, with Bader's analysis of the density", "program": "our DFT code", "known_error": "In our tests on over 100 crystals, our DFT code's and VASP's mean charges of an element differed by 0.01 e in the median, and by about 0.3 e at most, in perchlorates, where our DFT code's match a calculation with all the electrons."}, "notes": ["Sites are numbered by element in the order of the structure's list, and are given only where an element's atoms differ by 0.05 e or more.", "A Bader charge is not an oxidation state: in a salt it's usually smaller, and in an alloy it also counts how the atoms share the space.", "Our own script averages the atoms' charges, and gives any maximum of the density on a bond between two like atoms of a non-metal or metalloid to those atoms.", "The remaining notes are on the crystal's structure and ground state.", "r²SCAN can choose the wrong magnetic order, or give one to a crystal that really has none."], "caution": "The crystal's structure or ground state is in some doubt; see the notes after the results.", "structure": {"cell": {"a": 13.695, "b": 5.066, "c": 8.607, "beta": 97.22}, "sites": [["Ag", "4a", 0, 0, 0], ["Ag", "4c", 0.25, 0.25, 0], ["P", "8f", 0.1069, 0.3888, 0.2622], ["O", "4e", 0, 0.5317, 0.25], ["O", "8f", 0.1101, 0.2701, 0.0963], ["O", "8f", 0.1117, 0.1819, 0.3896], ["O", "8f", 0.1829, 0.3958, 0.7847]], "relaxed_in": "r²SCAN", "starting_structure": "a guess, made by putting other elements into another crystal's structure, and relaxing or resizing it with learned potentials"}, "values": {"mean_charges_e": {"Ag": 1.15, "P": 3.85, "O": -1.43}, "charges_of_unlike_sites_e": {"O1": -1.6, "O2": -1.35, "O3": -1.44, "O4": -1.41}, "mean_basin_volumes_Å3": {"Ag": 17.6, "P": 2.9, "O": 15.3}}, "ground_state": {"method": "r²SCAN", "program": "our DFT code", "energy_above_hull_meV_per_atom": 0, "magnetic_order": "ferrimagnetic"}, "notes_on_the_results": {"notes": ["The remaining notes are on the crystal's structure and ground state.", "Its opposed Ag moments are equal, as in an antiferromagnet, and it counts as ferrimagnetic only because no symmetry relates their sites.", "Without a U, the gap in r²SCAN of a compound with moments on an open d shell can be several times too narrow."]}, "run_times": {"this_property": ["Our DFT code, r²SCAN single point with Bader charges (22 atoms, 162 k-points, spin-polarised): 42 s on 16 vCPUs (AMD EPYC)."]}}